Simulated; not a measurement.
{"series": "Local modes of an interstitial O paired with another defect, in SiGe, ordered as zinc blende (the real alloy is random)", "what_changes": "the partner, with the pair's charge", "about": "These values are gathered from the members' own records, and the series may have further members that aren't given here. A pair of members is compared in the methods that have both. The methods disagree on it if two put it in opposite orders, each by more than any stated margin, and it's otherwise too close to tell if one is within that margin. Signs are counted likewise. A percentage is null where the mean size is within the margin. Agreement between methods doesn't show that they're right.", "quantities": [{"quantity": "the harmonic wavenumber of the highest local vibrational mode of the defect's light atoms and their neighbours, in cm⁻¹", "methods_and_checks": ["Plane-wave PAW DFT in VASP, by finite displacements, in cells of 64 to 224 sites. Each method relaxes the defect itself, on one fixed lattice. A mode counts as local only outside the host's phonon bands, so a defect with none may still vibrate faster than one whose mode lies in a gap between them. Another method's value is for the mode that is highest in r²SCAN, though it may not be that method's own highest. It's r²SCAN's value times their ratio, which may be from a smaller cell or fewer k-points. A small v is a vacancy. For modes of heavier atoms, r²SCAN passed a check against 45 measured lines in semiconductors, with none in an oxide. It found no mode for one. Its harmonic values of the rest were 2.0% off on average and 9% at worst, and its changes between defects in one host were 8% off, with the right sign in 269 of the 270 that were over 3%. HSE06 was about 2% off, and PBEsol and RPBE 3 to 4% too low."], "members": [{"member": "v_Ge–O_i(0)", "note": "In r²SCAN it lies 104% above the host's phonon bands. The light atom with the largest share is O (78%), which is nearest to Si at 1.69 Å and Si at 1.69 Å.", "r²SCAN": 848.0, "HSE06": 852.0, "PBEsol": 817.0, "RPBE": 794.0}, {"member": "B_Ge–O_i(-1)", "note": "In r²SCAN it lies 184% above the host's phonon bands. The light atom with the largest share is O (71%), which is nearest to B at 1.41 Å and Si at 1.59 Å.", "r²SCAN": 1182.0, "HSE06": 1215.0, "PBEsol": 1170.0, "RPBE": 1147.0}, {"member": "B_Si–O_i(-1)", "note": "In r²SCAN it lies 148% above the host's phonon bands. The light atom with the largest share is O (77%), which is nearest to Si at 1.60 Å and Ge at 1.81 Å. Its form may be metastable in r²SCAN.", "r²SCAN": 1032.0, "HSE06": 1053.0, "PBEsol": 975.0, "RPBE": 967.0}, {"member": "O_i–O_i(0)", "note": "In r²SCAN it lies 136% above the host's phonon bands. The light atom with the largest share is O (70%), which is nearest to Si at 1.61 Å and Ge at 1.81 Å.", "r²SCAN": 981.0, "HSE06": 993.0, "PBEsol": 930.0, "RPBE": 926.0}, {"member": "F_i–O_i(+1)", "note": "In r²SCAN it lies 134% above the host's phonon bands. The light atom with the largest share is O (71%), which is nearest to Si at 1.61 Å and Ge at 1.84 Å.", "r²SCAN": 973.0, "HSE06": 989.0, "PBEsol": 921.0, "RPBE": 916.0}, {"member": "F_i–O_i(-1)", "note": "In r²SCAN it lies 126% above the host's phonon bands. The light atom with the largest share is O (73%), which is nearest to Si at 1.63 Å and Ge at 1.81 Å.", "r²SCAN": 939.0, "HSE06": 950.0, "PBEsol": 900.0, "RPBE": 896.0}, {"member": "P_Ge–O_i(+1)", "note": "In r²SCAN it lies 148% above the host's phonon bands. The light atom with the largest share is O (76%), which is nearest to Si at 1.60 Å and Ge at 1.80 Å.", "r²SCAN": 1031.0, "HSE06": 1048.0, "PBEsol": 978.0, "RPBE": 973.0}, {"member": "P_Ge–O_i(-1)", "note": "In r²SCAN it lies 74% above the host's phonon bands. The light atom with the largest share is O (80%), which is nearest to Si at 1.72 Å and Si at 1.72 Å.", "r²SCAN": 723.0, "HSE06": 728.0, "PBEsol": 680.0, "RPBE": 667.0}, {"member": "Ga_Si–O_i(-1)", "note": "In r²SCAN it lies 142% above the host's phonon bands. The light atom with the largest share is O (76%), which is nearest to Si at 1.61 Å and Ge at 1.81 Å.", "r²SCAN": 1005.0, "HSE06": 1017.0, "PBEsol": 949.0, "RPBE": 944.0}, {"member": "Sb_Si–O_i(-1)", "note": "In r²SCAN it lies 53% above the host's phonon bands. The light atom with the largest share is O (82%), which is nearest to Si at 1.75 Å and Si at 1.75 Å.", "r²SCAN": 638.0, "HSE06": 648.0, "PBEsol": 612.0, "RPBE": 595.0}], "agreement": {"margin": 10.0, "all methods": {"on_each_member's_sign": {"agree": 10, "disagree": 0}, "on_each_pair's_order": {"agree": 43, "disagree": 0, "too_close_to_tell": 2}}, "HSE06 against r²SCAN": {"on_each_member's_sign": {"agree": 10, "disagree": 0}, "on_each_pair's_order": {"agree": 43, "disagree": 0, "too_close_to_tell": 2}, "mean_difference": 14.1, "mean_absolute_difference_as_percent_of_the_mean_size": 1.5, "mean_absolute_difference_in_changes_between_members_as_percent_of_their_mean_size": 5.2}, "PBEsol against r²SCAN": {"on_each_member's_sign": {"agree": 10, "disagree": 0}, "on_each_pair's_order": {"agree": 43, "disagree": 0, "too_close_to_tell": 2}, "mean_difference": -42.0, "mean_absolute_difference_as_percent_of_the_mean_size": 4.5, "mean_absolute_difference_in_changes_between_members_as_percent_of_their_mean_size": 9.4}, "RPBE against r²SCAN": {"on_each_member's_sign": {"agree": 10, "disagree": 0}, "on_each_pair's_order": {"agree": 43, "disagree": 0, "too_close_to_tell": 2}, "mean_difference": -52.7, "mean_absolute_difference_as_percent_of_the_mean_size": 5.6, "mean_absolute_difference_in_changes_between_members_as_percent_of_their_mean_size": 5.9}}}]}